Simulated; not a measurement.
{"formula": "KTi2V3O12", "space_group": "R-3c", "property": "band gap", "method": {"name": "HSE06, without phonons or spin–orbit coupling, but for the values that name the coupling", "program": "dft", "known_error": "In our tests on 25 oxides of early transition metals to which it gave 2 to 4 eV, HSE06 missed the measured gap, mostly an edge of absorption, by 0.4 eV on average, and was usually too wide."}, "notes": ["HSE06's band edges were sought on its k-mesh, at points where the ground state's bands lie at or near their edges, and where its own levels pointed to a narrower gap. So a place that symmetry doesn't fix is usually taken from those bands, and is only rough.", "Coordinates of k are in the reciprocal axes of the conventional cell."], "structure": {"cell": {"a": 8.931, "c": 23.778}, "sites": [["K", "6b", 0, 0, 0], ["Ti", "12c", 0, 0, 0.1456], ["V", "18e", 0.2808, 0, 0.25], ["O", "36f", 0.0299, 0.1872, 0.9039], ["O", "36f", 0.0429, 0.1955, 0.1925]], "relaxed_in": "r²SCAN", "starting_structure": "a guess, made by putting other elements into another crystal's structure, and relaxing or resizing it with learned potentials"}, "values": {"band_gap_eV": 3.56, "gap_type": "indirect", "valence_top_at": "Γ", "conduction_bottom_at": "zone-boundary point k = (0.5, 0, 0.5)", "least_direct_gap_eV": 3.74, "least_direct_gap_at": "near k = (0.17, 0.17, 0)", "band_gap_with_spin_orbit_eV": 3.55}, "ground_state": {"method": "r²SCAN", "program": "dft", "energy_above_hull_meV_per_atom": 0, "band_gap_eV": 2.5, "magnetic_order": "none"}, "notes_on_the_results": {"notes": ["The gap with spin–orbit coupling is HSE06's, less the 0.01 eV that the coupling takes from the gap in r²SCAN on this structure."]}, "run_times": {"this_property": ["HSE06 single point with band energies (36 atoms, 16 k-points, bands at 3 k-points): 89 s on 16 vCPUs (Intel Xeon).", "r²SCAN+SOC single point with band energies (36 atoms, 16 k-points, with a search for the band edges over many further k-points): 41 s on 16 vCPUs (Intel Xeon).", "Together these used 35 vCPU-minutes.", "Of these, the runs added for a study of the band edges with spin–orbit coupling (methods run: r²SCAN+SOC) used 11 vCPU-minutes.", "A calculation may also rest on runs that weren't added for it."]}}